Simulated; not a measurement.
{"step": "CH2CNH* → CH2CN* + H*", "face": "CoSi₂(110)", "method": "r²SCAN+rVV10 single points in two plane-wave PAW programs, our DFT code and VASP 6.6.1 (at 600 eV, mostly on its GW or hard potentials, with real-space projectors and from a rough start in RPBE), on a saddle and the minima on its two sides, as rev-vdW-DF2 made them from a learned potential's path. They share the slab of 90 atoms, the k-mesh and the smearing. Both values are without spin, so that they can be compared. rev-vdW-DF2 found no moment at the saddle, though r²SCAN may have a lower, magnetic state. The minima needn't be the lowest states of the reactants and products, and a star marks what is adsorbed. This tests the programs, and says nothing of the functional's own error.", "bonded": {"before": "C to 1 Co; C to 1 Si; N to 1 Si", "top": "C to 1 Co; C to 1 Si; N to 1 Si; H to 1 Co and 1 Si", "after": "C to 1 Co; C to 1 Si; N to 1 Si; H to 1 Co and 1 Si"}, "top_above_the_minimum_before_it_eV": {"our DFT code": 1.343, "VASP": 1.344, "difference": "0.001 eV, 0.1% of their mean size"}, "top_above_the_minimum_after_it_eV": {"our DFT code": 0.272, "VASP": 0.271, "difference": "0.001 eV, 0.4% of their mean size"}, "run_times": ["r²SCAN+rVV10 single point on a slab in our DFT code, with a search for lower electronic states, 3 runs (96 atoms): 105 to 385 s each on 16 vCPUs (AMD EPYC, Intel Xeon)."]}